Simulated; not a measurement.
{"formula": "Fr2RbHgF6", "space_group": "Fm-3m", "property": "band gap", "method": {"name": "HSE06, without phonons or spin–orbit coupling", "program": "dft", "known_error": "We have no test on such magnets, and in our tests on 44 magnetic insulators of 3d metals HSE06 missed the measured gap by 0.7 eV on average."}, "notes": ["The least direct gap is taken within one spin.", "HSE06's band edges were sought on its k-mesh, at points where the ground state's bands lie at or near their edges, and where its own levels pointed to a narrower gap. So a place that symmetry doesn't fix is usually taken from those bands, and is only rough.", "HSE06 with spin–orbit coupling isn't set up here for magnets.", "Spin–orbit coupling, which is left out, may change this gap.", "Coordinates of k are in the reciprocal axes of the conventional cell.", "The remaining notes are on the crystal's structure and ground state.", "Nearly all the compounds of Fr from which the hull is built are copies of like elements' compounds, so a missing competing phase is likelier than usual.", "The ground state's two gaps alone don't show whether spin–orbit coupling has inverted the bands.", "r²SCAN can choose the wrong magnetic order, or give one to a crystal that really has none."], "caution": "The crystal's structure or ground state is in some doubt; see the notes after the results.", "values": {"band_gap_eV": 1.06, "gap_type": "indirect", "valence_top_at": "L", "conduction_bottom_at": "X", "least_direct_gap_eV": 1.22, "least_direct_gap_at": "near k = (0.55, 0.55, 0)", "band_gap_with_spin_orbit_eV": null, "sizes_of_the_largest_moments_within_atomic_spheres_μB": {"Hg": 0.35, "F": 0.19}}, "structure": {"cell": {"a": 9.64}, "sites": [["Fr", "8c", 0.25, 0.25, 0.25], ["Rb", "4a", 0, 0, 0], ["Hg", "4b", 0.5, 0.5, 0.5], ["F", "24e", 0.2744, 0, 0]], "relaxed_in": "r²SCAN", "starting_structure": "a guess, made by putting other elements into another crystal's structure, with its cell estimated from like compounds, by learned potentials and a fit to DFT's volumes"}, "ground_state": {"method": "r²SCAN", "program": "dft", "energy_above_hull_meV_per_atom": 0, "band_gap_eV": 0.07, "band_gap_with_spin_orbit_eV": 0.09, "magnetic_order": "ferromagnetic", "kind_of_order_is_decided_in_this_method": false}, "notes_on_the_results": {"notes": ["Both edges belong to the minority spin.", "The remaining notes are on the crystal's structure and ground state.", "The magnetic order is undecided, since the lowest states are too close to rank with confidence.", "A distortion to a lower symmetry strains the crystal by up to 2.5% and shifts atoms by up to 0.06 Å, which is averaged out in the structure that is given."]}, "run_times": {"this_property": ["HSE06 single point with band energies, 2 runs (10 atoms, 3×3×3 k-mesh, spin-polarised): 23 s (bands at 6 k-points) and 30 s (bands at 14 k-points) on 16 vCPUs."]}}